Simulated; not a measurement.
{"formula": "CaNb2F12", "space_group": "C2", "property": "Raman spectrum", "method": {"name": "harmonic modes at Γ, from force constants by displacements in r²SCAN+rVV10, and Born charges and Raman tensors by perturbation theory in r²SCAN, with Placzek's formula for a powder's areas at 532 nm and 300 K, off resonance", "program": "The DFT code, with our own scripts for the modes, their symmetries and their areas", "known_error": "In our tests on 40 insulators, half of 110 measured Raman lines were met within 1.4%, and nine in ten within 7%; the line of largest area was the one that is measured strongest in 8 of 10 crystals (whose spectra we took from memory), and no efficiency was set against a measured one."}, "notes": ["Strongest means of largest area. Widths aren't calculated, and a narrow line may stand taller.", "Only a few kinds of bond are examined in naming a mode's motion, so it may also stretch others.", "Stability away from Γ wasn't calculated.", "The remaining notes are on the crystal's structure and ground state.", "The gap of a halide in r²SCAN+rVV10 is typically 25 to 35% too narrow, by our tests."], "caution": "Some of these results are doubtful; see the notes after them.", "structure": {"cell": {"a": 5.071, "b": 8.723, "c": 9.766, "beta": 100.72}, "sites": [["Ca", "2a", 0, 0, 0], ["Nb", "4c", 0.0998, 0.6659, 0.2802], ["F", "4c", 0.0938, 0.8156, 0.8551], ["F", "4c", 0.1008, 0.5186, 0.8548], ["F", "4c", 0.153, 0.1639, 0.8545], ["F", "4c", 0.1852, 0.6653, 0.6256], ["F", "4c", 0.2081, 0.0067, 0.6257], ["F", "4c", 0.2106, 0.3259, 0.6254]], "relaxed_in": "r²SCAN+rVV10", "starting_structure": "a guess, made by putting other elements into another crystal's structure, and relaxing or resizing it with learned potentials"}, "values": {"lines_allowed_by_symmetry": 42, "strongest_line_cm-1": 746, "strongest_line_percent_of_area": 23, "strongest_line_efficiency_1e-9_per_cm_per_sr": 40, "total_efficiency_1e-9_per_cm_per_sr": 170, "lines": [{"frequency_cm-1": 56, "symmetry": "B", "area_percent_of_strongest": 1, "kinetic_energy_and_motion": "F 62%, Nb 38%; shifts NbF₆ groups"}, {"frequency_cm-1": 61, "symmetry": "A", "area_percent_of_strongest": 3, "kinetic_energy_and_motion": "F 64%, Nb 36%; shifts NbF₆ groups"}, {"frequency_cm-1": 84, "symmetry": "B", "area_percent_of_strongest": 1, "kinetic_energy_and_motion": "F 93%; turns NbF₆ groups"}, {"frequency_cm-1": 87, "symmetry": "A", "area_percent_of_strongest": 18, "kinetic_energy_and_motion": "F 67%, Nb 32%; shifts NbF₆ groups"}, {"frequency_cm-1": 93, "symmetry": "A", "area_percent_of_strongest": 2, "kinetic_energy_and_motion": "F 82%; turns NbF₆ groups"}, {"frequency_cm-1": 100, "symmetry": "B", "area_percent_of_strongest": 1, "kinetic_energy_and_motion": "F 94%; turns NbF₆ groups"}, {"frequency_cm-1": 101, "symmetry": "A", "area_percent_of_strongest": 2, "kinetic_energy_and_motion": "F 93%; turns NbF₆ groups"}, {"frequency_cm-1": 106, "symmetry": "B", "area_percent_of_strongest": "<1", "kinetic_energy_and_motion": "F 88%; turns NbF₆ groups"}, {"frequency_cm-1": 131, "symmetry": "A", "area_percent_of_strongest": 3, "kinetic_energy_and_motion": "F 95%"}, {"frequency_cm-1": 137, "symmetry": "B", "area_percent_of_strongest": 8, "kinetic_energy_and_motion": "F 89%; bends NbF₆ groups"}, {"frequency_cm-1": 147, "symmetry": "A", "area_percent_of_strongest": 4, "kinetic_energy_and_motion": "F 90%; bends NbF₆ groups"}, {"frequency_cm-1": 148, "symmetry": "B", "area_percent_of_strongest": 5, "kinetic_energy_and_motion": "F 95%; bends NbF₆ groups"}, {"frequency_cm-1": 153, "symmetry": "B", "area_percent_of_strongest": 3, "kinetic_energy_and_motion": "F 89%; bends NbF₆ groups"}, {"frequency_cm-1": 160, "symmetry": "A", "area_percent_of_strongest": 9, "kinetic_energy_and_motion": "F 94%; bends NbF₆ groups"}, {"frequency_cm-1": 181, "symmetry": "B", "area_percent_of_strongest": 6, "kinetic_energy_and_motion": "F 55%, Ca 29%, Nb 16%; bends NbF₆ groups"}, {"frequency_cm-1": 184, "symmetry": "A", "area_percent_of_strongest": 8, "kinetic_energy_and_motion": "F 53%, Ca 30%, Nb 17%; bends NbF₆ groups"}, {"frequency_cm-1": 196, "symmetry": "B", "area_percent_of_strongest": "<1", "kinetic_energy_and_motion": "F 80%, Nb 19%; bends NbF₆ groups"}, {"frequency_cm-1": 212, "symmetry": "B", "area_percent_of_strongest": 2, "kinetic_energy_and_motion": "F 74%, Nb 26%; bends NbF₆ groups"}, {"frequency_cm-1": 218, "symmetry": "A", "area_percent_of_strongest": 5, "kinetic_energy_and_motion": "F 82%, Nb 18%; bends NbF₆ groups"}, {"frequency_cm-1": 221, "symmetry": "A", "area_percent_of_strongest": 8, "kinetic_energy_and_motion": "F 92%; bends NbF₆ groups"}, {"frequency_cm-1": 235, "symmetry": "B", "area_percent_of_strongest": 12, "kinetic_energy_and_motion": "F 64%, Ca 24%; bends NbF₆ groups"}, {"frequency_cm-1": 238, "symmetry": "A", "area_percent_of_strongest": 11, "kinetic_energy_and_motion": "F 65%, Ca 22%; bends NbF₆ groups"}, {"frequency_cm-1": 253, "symmetry": "A", "area_percent_of_strongest": 17, "kinetic_energy_and_motion": "F 77%, Nb 23%; bends NbF₆ groups"}, {"frequency_cm-1": 275, "symmetry": "B", "area_percent_of_strongest": "<1", "kinetic_energy_and_motion": "F 89%; bends NbF₆ groups"}, {"frequency_cm-1": 291, "symmetry": "B", "area_percent_of_strongest": 27, "kinetic_energy_and_motion": "F 95%; bends NbF₆ groups"}, {"frequency_cm-1": 293, "symmetry": "A", "area_percent_of_strongest": 33, "kinetic_energy_and_motion": "F 96%; bends NbF₆ groups"}, {"frequency_cm-1": 298, "symmetry": "A", "area_percent_of_strongest": 31, "kinetic_energy_and_motion": "F 99%; bends NbF₆ groups"}, {"frequency_cm-1": 313, "symmetry": "A", "area_percent_of_strongest": 2, "kinetic_energy_and_motion": "F 75%, Ca 20%; bends NbF₆ groups"}, {"frequency_cm-1": 313, "symmetry": "B", "area_percent_of_strongest": 1, "kinetic_energy_and_motion": "F 75%, Ca 21%; bends NbF₆ groups"}, {"frequency_cm-1": 350, "symmetry": "B", "area_percent_of_strongest": "<1", "kinetic_energy_and_motion": "Ca 60%, F 31%"}, {"frequency_cm-1": 469, "symmetry": "B", "area_percent_of_strongest": 1, "kinetic_energy_and_motion": "F 94%; stretches Nb–F antisymmetrically"}, {"frequency_cm-1": 469, "symmetry": "A", "area_percent_of_strongest": 1, "kinetic_energy_and_motion": "F 94%; stretches Nb–F antisymmetrically"}, {"frequency_cm-1": 476, "symmetry": "A", "area_percent_of_strongest": 1, "kinetic_energy_and_motion": "F 95%; stretches Nb–F antisymmetrically"}, {"frequency_cm-1": 477, "symmetry": "B", "area_percent_of_strongest": 1, "kinetic_energy_and_motion": "F 95%; stretches Nb–F antisymmetrically"}, {"frequency_cm-1": 560, "symmetry": "B", "area_percent_of_strongest": "<1", "kinetic_energy_and_motion": "F 81%, Nb 18%; stretches Nb–F"}, {"frequency_cm-1": 644, "symmetry": "A", "area_percent_of_strongest": 74, "kinetic_energy_and_motion": "F 88%; stretches Nb–F"}, {"frequency_cm-1": 669, "symmetry": "B", "area_percent_of_strongest": "<1", "kinetic_energy_and_motion": "F 82%, Nb 18%; stretches Nb–F antisymmetrically"}, {"frequency_cm-1": 670, "symmetry": "A", "area_percent_of_strongest": 14, "kinetic_energy_and_motion": "F 81%, Nb 19%; stretches Nb–F antisymmetrically"}, {"frequency_cm-1": 683, "symmetry": "B", "area_percent_of_strongest": 16, "kinetic_energy_and_motion": "F 82%, Nb 18%; stretches Nb–F antisymmetrically"}, {"frequency_cm-1": 685, "symmetry": "A", "area_percent_of_strongest": "<1", "kinetic_energy_and_motion": "F 82%, Nb 18%; stretches Nb–F antisymmetrically"}, {"frequency_cm-1": 720, "symmetry": "B", "area_percent_of_strongest": "<1", "kinetic_energy_and_motion": "F 93%; stretches Nb–F"}, {"frequency_cm-1": 746, "symmetry": "A", "area_percent_of_strongest": 100, "kinetic_energy_and_motion": "F 83%, Nb 17%; stretches Nb–F"}], "optical_modes_by_where_symmetry_allows_them": {"Raman and infrared": "21A + 21B"}, "mean_electronic_permittivity": 2.26}, "ground_state": {"method": "r²SCAN+rVV10", "program": "dft", "energy_above_hull_meV_per_atom": 6, "magnetic_order": "none"}, "notes_on_the_results": {"notes": ["The line at 644 cm⁻¹ is 74% as strong as the strongest, so the calculation's error could make them change places.", "In the vibration at 746 cm⁻¹, with the largest move of an atom taken as 0.1 Å, the first-order changes of length include −0.03 to +0.12 Å for Nb–F (1.84 to 1.98 Å long, and changing most at 1.84).", "For the three strongest lines, the sites with at least 15% of the kinetic energy are: F5 (32%), F6 (32%), F4 (18%) and Nb (17%) in the A line at 746 cm⁻¹; F3 (28%), F2 (27%) and F1 (27%) in the A line at 644 cm⁻¹; F2 (45%), F1 (17%) and F3 (15%) in the A line at 293 cm⁻¹. An element's sites are numbered in the structure's order.", "Polar modes are given at their transverse frequencies, with only the Raman area that is scattered within about 15 cm⁻¹ of those. Their longitudinal and oblique waves scatter at other frequencies, up to 755 cm⁻¹, and are left out of the lines, the total and the shares.", "The remaining notes are on the crystal's structure and ground state.", "The crystal's relaxation began in space group P1 with 15 atoms in the primitive cell, and ended within 0.03 Å of the higher symmetry of space group C2."]}, "run_times": {"this_property": ["r²SCAN+rVV10 finite-difference Γ-point phonons with their ground state (15 atoms, 60 k-points): 5.8 min on 16 vCPUs (AMD EPYC).", "r²SCAN DFPT permittivity and Born charges with their ground state (15 atoms, 60 k-points, further k-points of its own for the field's response): 15 s on 16 vCPUs (AMD EPYC).", "r²SCAN DFPT Raman tensors and χ⁽²⁾ with their ground state (15 atoms, 18 k-points, 32-point k-mesh for the density and further k-points of its own for the field's response): 41 s on 16 vCPUs (AMD EPYC).", "Together these used 1.8 vCPU-hours."]}}